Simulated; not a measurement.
{"material": "F-43m AlP(110) on Cm ScAl₃N₄(010) [wurtzite (11-20)]", "family": "junctions of semiconductors and insulators", "design": {"substrate": "ScAl3N4", "film": "AlP", "fit": 1}, "method": "One abrupt interface between two stoichiometric slabs in vacuum, at 0 K, with the film strained to the substrate. Indices are on the axes of each space group's standard setting. Each crystal was relaxed beforehand in r²SCAN+rVV10 in VASP. The learned potential PET-MAD ranked its faces and endings, and with D3 chose the arrangement, and but for magnetic metals and some other magnets set the film's thinning and inner displacements and each slab's far face, which DFT holds as they are. r²SCAN+rVV10 in our DFT code (PAW, 480 eV, dipole correction) relaxed up to 6 Å on each side of the interface, and the same atoms of each slab alone, for up to three pairs of endings. The values are those of the pair with the highest work of separation less the cost of its two cuts, which is the potential's less what the bare slabs gain in DFT. Band edges are those of the unstrained bulk crystals in HSE06, plus any spin–orbit shift from r²SCAN in VASP, lined up by the atoms' potentials in each slab's middle, and followed to the interface along any field there.", "check_against_measurements": {"summary": "The valence offsets were compared with published measurements on 103 pairs, whatever face was measured, and the conduction offsets on 40, many of them derived from measured gaps. They were 0.91 and 0.93 eV off (root mean square). Half of the valence offsets were within 0.38 eV, but 19 missed by over 1 eV, and the worst by 3.9 eV. Sorted afterwards, those with a face that is said to be made neutral by a partly filled plane, or with a warning of a field, did no better than predicting no change, and those with a gap of over 6 eV were about 1.2 eV off. The work and the dipole are unchecked. About a fifth of the library was added after this comparison: most of its magnets, ordered alloys and semimetals, every crystal of over 24 atoms, and those with Pr, Nd or a noble gas.", "properties": {"valence offset": {"bar": "missed, with a mean error in a change of 0.92 eV, against a bar of 0.35 and 1.76 for predicting no change", "least_change_taken_as_resolved": "0.95 eV"}, "conduction offset": {"bar": "missed, with a mean error in a change of 0.70 eV, against a bar of 0.35 and 1.42 for predicting no change", "least_change_taken_as_resolved": "0.95 eV"}}}, "known_limit": "Our DFT code often warns that a k-mesh, which is shifted off Γ, lacks the crystal's symmetry. For 107 bulk crystals with that warning, the HSE06 gaps were within 0.1 eV of VASP's. Its effect on the slabs is untested.", "warnings": ["ScAl₃N₄ is a small ordered cell, which stands for a crystal whose mixed atoms are usually disordered. Its gap and band edges may differ from a random one's by a few tenths of an eV.", "Nothing tests how far the two crystals would react in time, or whether this interface could be grown. Other faces, endings or oxygen contents can give very different values."], "caution": "Some of these results are doubtful; see the notes after them.", "substrate": {"formula": "ScAl3N4", "space_group": "Cm", "lattice_lengths_A": [11.554, 3.202, 5.592], "face": "(010)", "cells_in_the_ending": 1, "outer_planes_before_relaxing": "ScAl₃N₄, ScAl₃N₄ at 1.6 Å", "on_the_relaxed_bare_face": "each element's outermost atom lies at a depth of 0.0 Å for Sc, 0.1 Å for N and 0.4 Å for Al", "hse06_gap_eV": 5.04, "r2scan_rvv10_gap_without_spin_orbit_coupling_eV": 4.23, "spin_orbit_coupling_included": false, "bare_ionisation_energy_eV": 6.02, "bare_electron_affinity_eV": 0.98}, "film": {"formula": "AlP", "space_group": "F-43m", "lattice_lengths_A": [5.464, 5.464, 5.464], "face": "(110)", "cells_in_the_ending": 1, "outer_planes_before_relaxing": "AlP, AlP at 1.9 Å", "on_the_relaxed_bare_face": "each element's outermost atom lies at a depth of 0.0 Å for P and 0.6 Å for Al", "note": "The lattice lengths are the unstrained crystal's, and the bare levels the strained film's.", "hse06_gap_eV": 2.27, "r2scan_rvv10_gap_without_spin_orbit_coupling_eV": 1.86, "spin_orbit_coupling_included": false, "bare_ionisation_energy_eV": 6.47, "bare_electron_affinity_eV": 4.2}, "fit": "5 cells of AlP(110) on 2 of ScAl₃N₄(010), with [001] along [001], in 113.1 Å² and 292 atoms; the film is strained by +4.7% and +2.4% in the plane and −1.5% along its normal", "values": {"valence_offset_eV": 1.51, "conduction_offset_eV": -1.27, "work_of_separation_J_per_m2": 1.51, "shortest_distance_across_A": 1.78, "interface_dipole_eV": 1.95, "alignment": "straddling (type I), with the lower conduction edge in AlP and the higher valence edge in AlP"}, "standard_errors": {}, "definitions": {"valence_offset_eV": "The film's valence edge less the substrate's.", "conduction_offset_eV": "The film's conduction edge less the substrate's.", "work_of_separation_J_per_m2": "The energy to part the interface into two relaxed slabs, with the film still strained.", "shortest_distance_across_A": "The shortest distance between an atom of the substrate and one of the film.", "interface_dipole_eV": "How far joining raises the film's levels against the substrate's, from where a common vacuum level puts them."}, "search": ["the learned potential PET-MAD, with D3's dispersion, relaxed 32 placings, and has a work of separation of 1.67 J/m² for this one", "ScAl₃N₄ ends, before relaxing and in one cell of its face, in ScAl₃N₄, ScAl₃N₄ at 1.6 Å", "AlP ends, before relaxing and in one cell of its face, in AlP, AlP at 1.9 Å", "ScAl₃N₄'s indices are on its ordered cell's axes, and its (010) is the (11-20) face of its parent wurtzite"], "other_endings": [], "bonding": "shortest distance across 1.78 Å (P–N, the film's atom first); contacts within 1.17 times their covalent radii and 0.7 Å of both atoms' shortest: P–N 0.9 per nm² at 1.78 Å, Al–N 6.2 per nm² at 1.86–2.02 Å, P–Al 4.4 per nm² at 2.35–2.60 Å, Al–Al 1.8 per nm² at 2.55–2.59 Å, P–Sc 2.7 per nm² at 2.87–3.11 Å", "structure": {"cell_A": [[5.592, 0.0, 0.0], [0.001, 20.222, 0.0], [0.0, 0.0, 50.4]], "symbols": "Sc Al Al Al N N N N Sc Al Al Al N N N N Sc Al Al Al N N N N Sc Al Al Al N N N N Sc Al Al Al N N N N Sc Al Al Al N N N N Sc Al Al Al N N N N Sc Al Al Al N N N N Sc Al Al Al N N N N Sc Al Al Al N N N N Sc Al Al Al N N N N Sc Al Al Al N N N N Sc Al Al Al N N N N Sc Al Al Al N N N N Sc Al Al Al N N N N Sc Al Al Al N N N N Sc Al Al Al N N N N Sc Al Al Al N N N N Sc Al Al Al N N N N Sc Al Al Al N N N N Sc Al Al Al N N N N Sc Al Al Al N N N N Sc Al Al Al N N N N Sc Al Al Al N N N N Al P Al P Al P Al P Al P Al P Al P Al P Al P Al P Al P Al P Al P Al P Al P Al P Al P Al P Al P Al P Al P Al P Al P Al P Al P Al P Al P Al P Al P Al P Al P Al P Al P Al P Al P Al P Al P Al P Al P Al P Al P Al P Al P Al P Al P Al P Al P Al P Al P Al P", "substrate_atoms": 192, "positions_from_the_learned_potential_A": [[2.72, 4.99, 6.93], [4.48, 2.71, 7.5], [3.01, 0.13, 7.38], [4.41, 7.66, 7.41], [4.64, 4.47, 7.21], [2.86, 1.93, 7.29], [4.55, 9.41, 7.01], [2.78, 6.93, 7.29], [0.03, 10.06, 8.6], [1.87, 7.6, 8.74], [5.57, 5.1, 8.7], [1.83, 2.55, 8.75], [2.0, 9.51, 8.74], [0.0, 7.06, 8.76], [1.73, 4.41, 8.62], [0.01, 2.03, 8.8], [2.77, 5.04, 10.28], [4.69, 2.62, 10.39], [2.84, 0.04, 10.35], [4.64, 7.6, 10.37], [4.78, 4.52, 10.34], [2.82, 2.01, 10.35], [4.58, 9.48, 10.28], [2.78, 7.12, 10.37], [0.0, 10.11, 11.93], [1.91, 7.68, 11.93], [0.04, 5.11, 11.93], [1.86, 2.54, 11.93], [2.0, 9.58, 11.93], [0.04, 7.07, 11.93], [1.76, 4.41, 11.93], [0.0, 2.08, 11.93], [2.8, 5.05, 13.53], [4.7, 2.63, 13.53], [2.83, 0.05, 13.53], [4.66, 7.6, 13.53], [4.79, 4.53, 13.53], [2.84, 2.01, 13.53], [4.55, 9.47, 13.53], [2.8, 7.13, 13.53], [0.0, 10.11, 15.14], [1.91, 7.68, 15.14], [0.04, 5.11, 15.14], [1.86, 2.54, 15.14], [2.0, 9.58, 15.14], [0.04, 7.07, 15.14], [1.76, 4.41, 15.14], [0.0, 2.08, 15.14], [2.8, 5.05, 16.74], [4.7, 2.63, 16.74], [2.83, 0.05, 16.74], [4.66, 7.6, 16.74], [4.79, 4.53, 16.74], [2.84, 2.01, 16.74], [4.55, 9.47, 16.74], [2.8, 7.13, 16.74], [0.0, 10.11, 18.34], [1.91, 7.68, 18.34], [0.04, 5.11, 18.34], [1.86, 2.54, 18.34], [2.0, 9.58, 18.34], [0.04, 7.07, 18.34], [1.76, 4.41, 18.34], [0.0, 2.08, 18.34], [2.79, 5.06, 19.95], [4.7, 2.63, 19.89], [2.85, 0.03, 19.92], [4.65, 7.62, 19.93], [4.78, 4.52, 19.91], [2.84, 2.0, 19.93], [4.56, 9.5, 20.0], [2.79, 7.14, 19.94], [5.54, 10.09, 21.67], [1.88, 7.67, 21.5], [0.01, 5.1, 21.48], [1.85, 2.56, 21.45], [1.95, 9.58, 21.52], [0.0, 7.07, 21.57], [1.75, 4.42, 21.59], [0.02, 2.04, 21.46], [2.73, 5.04, 23.28], [4.66, 2.54, 23.0], [2.92, 20.22, 23.09], [4.6, 7.59, 23.17], [4.67, 4.41, 22.96], [2.83, 1.92, 23.07], [4.44, 9.46, 23.35], [2.77, 7.11, 23.11], [5.24, 10.09, 25.1], [1.8, 7.7, 24.57], [5.55, 4.95, 24.46], [1.69, 2.57, 24.36], [1.62, 9.59, 24.58], [0.09, 6.85, 24.68], [1.57, 4.27, 24.76], [0.03, 1.84, 24.53], [2.72, 15.1, 6.93], [4.48, 12.82, 7.5], [3.01, 10.24, 7.38], [4.41, 17.77, 7.41], [4.64, 14.58, 7.21], [2.86, 12.04, 7.29], [4.55, 19.52, 7.01], [2.78, 17.04, 7.29], [0.03, 20.17, 8.6], [1.87, 17.71, 8.74], [5.57, 15.21, 8.7], [1.83, 12.66, 8.75], [2.01, 19.63, 8.74], [0.0, 17.17, 8.76], [1.73, 14.52, 8.62], [0.01, 12.14, 8.8], [2.77, 15.15, 10.28], [4.69, 12.73, 10.39], [2.84, 10.15, 10.35], [4.64, 17.71, 10.37], [4.78, 14.63, 10.34], [2.82, 12.12, 10.35], [4.58, 19.59, 10.28], [2.78, 17.23, 10.37], [0.0, 20.22, 11.93], [1.91, 17.79, 11.93], [0.04, 15.22, 11.93], [1.86, 12.66, 11.93], [2.0, 19.69, 11.93], [0.04, 17.18, 11.93], [1.76, 14.53, 11.93], [0.0, 12.19, 11.93], [2.8, 15.17, 13.53], [4.7, 12.74, 13.53], [2.83, 10.16, 13.53], [4.66, 17.71, 13.53], [4.79, 14.64, 13.53], [2.84, 12.12, 13.53], [4.55, 19.58, 13.53], [2.8, 17.25, 13.53], [0.0, 20.22, 15.14], [1.91, 17.79, 15.14], [0.04, 15.22, 15.14], [1.86, 12.66, 15.14], [2.0, 19.69, 15.14], [0.04, 17.18, 15.14], [1.76, 14.53, 15.14], [0.0, 12.19, 15.14], [2.8, 15.17, 16.74], [4.7, 12.74, 16.74], [2.83, 10.16, 16.74], [4.66, 17.71, 16.74], [4.79, 14.64, 16.74], [2.84, 12.12, 16.74], [4.55, 19.58, 16.74], [2.8, 17.25, 16.74], [0.0, 20.22, 18.34], [1.91, 17.79, 18.34], [0.04, 15.22, 18.34], [1.86, 12.66, 18.34], [2.0, 19.69, 18.34], [0.04, 17.18, 18.34], [1.76, 14.53, 18.34], [0.0, 12.19, 18.34], [2.77, 15.14, 19.98], [4.69, 12.72, 19.91], [2.82, 10.16, 19.93], [4.65, 17.7, 19.89], [4.77, 14.63, 19.92], [2.81, 12.14, 19.94], [4.57, 19.56, 19.95], [2.8, 17.22, 19.91], [0.06, 20.21, 21.49], [1.92, 17.75, 21.47], [5.57, 15.21, 21.5], [1.82, 12.68, 21.49], [2.03, 19.65, 21.55], [0.05, 17.17, 21.5], [1.72, 14.55, 21.65], [5.56, 12.18, 21.53], [2.62, 15.13, 23.37], [4.67, 12.74, 23.08], [2.72, 10.16, 23.11], [4.67, 17.75, 23.0], [4.61, 14.68, 23.07], [2.82, 12.13, 23.07], [4.65, 19.6, 23.15], [2.85, 17.21, 23.05], [0.12, 20.03, 24.79], [2.05, 17.69, 24.64], [5.4, 15.5, 24.54], [1.8, 12.62, 24.55], [2.25, 19.59, 24.83], [0.16, 17.38, 24.63], [1.19, 14.39, 24.96], [0.02, 12.06, 24.61], [1.74, 8.0, 42.91], [0.67, 5.97, 43.47], [4.93, 5.97, 41.52], [3.58, 8.0, 41.46], [2.13, 8.0, 39.53], [0.76, 5.98, 39.56], [4.94, 5.97, 37.65], [3.59, 8.0, 37.65], [2.15, 8.0, 35.74], [0.79, 5.97, 35.74], [4.94, 5.97, 33.84], [3.59, 8.0, 33.84], [2.15, 8.0, 31.94], [0.79, 5.97, 31.94], [4.93, 5.93, 30.08], [3.67, 8.01, 30.13], [2.1, 8.05, 28.43], [0.88, 6.06, 28.28], [5.09, 6.51, 26.47], [3.32, 7.94, 26.45], [1.74, 12.04, 42.91], [0.67, 10.02, 43.47], [4.93, 10.02, 41.52], [3.58, 12.04, 41.46], [2.13, 12.04, 39.53], [0.76, 10.02, 39.56], [4.94, 10.02, 37.65], [3.59, 12.04, 37.65], [2.15, 12.04, 35.74], [0.79, 10.02, 35.74], [4.94, 10.02, 33.84], [3.59, 12.04, 33.84], [2.15, 12.04, 31.94], [0.79, 10.02, 31.94], [4.95, 10.03, 30.05], [3.6, 12.03, 30.09], [2.04, 12.09, 28.36], [0.75, 10.04, 28.05], [2.37, 10.02, 26.23], [3.27, 12.14, 26.39], [1.74, 16.09, 42.91], [0.67, 14.06, 43.47], [4.93, 14.06, 41.52], [3.58, 16.08, 41.46], [2.13, 16.09, 39.53], [0.76, 14.07, 39.56], [4.94, 14.06, 37.65], [3.59, 16.08, 37.65], [2.15, 16.09, 35.74], [0.79, 14.06, 35.74], [4.94, 14.06, 33.84], [3.59, 16.08, 33.84], [2.15, 16.09, 31.94], [0.79, 14.06, 31.94], [4.87, 14.07, 30.1], [3.54, 16.08, 30.0], [2.07, 15.97, 28.11], [0.65, 14.01, 28.19], [5.47, 13.3, 26.04], [3.3, 16.13, 26.1], [1.74, 20.13, 42.91], [0.67, 18.11, 43.47], [4.93, 18.11, 41.52], [3.58, 20.13, 41.46], [2.13, 20.13, 39.53], [0.76, 18.11, 39.56], [4.94, 18.11, 37.65], [3.59, 20.13, 37.65], [2.15, 20.13, 35.74], [0.79, 18.11, 35.74], [4.94, 18.11, 33.84], [3.59, 20.13, 33.84], [2.15, 20.13, 31.94], [0.79, 18.11, 31.94], [4.93, 18.09, 30.05], [3.63, 20.14, 30.0], [2.17, 20.09, 28.16], [0.78, 18.07, 28.11], [4.86, 17.77, 26.34], [3.42, 19.98, 26.12], [1.74, 3.95, 42.91], [0.67, 1.93, 43.47], [4.93, 1.93, 41.52], [3.58, 3.95, 41.46], [2.13, 3.95, 39.53], [0.76, 1.93, 39.56], [4.94, 1.93, 37.65], [3.59, 3.95, 37.65], [2.15, 3.95, 35.74], [0.79, 1.93, 35.74], [4.94, 1.93, 33.84], [3.59, 3.95, 33.84], [2.15, 3.95, 31.94], [0.79, 1.93, 31.94], [5.0, 1.97, 29.98], [3.57, 3.94, 29.99], [2.27, 4.07, 27.98], [0.89, 1.93, 28.02], [4.94, 2.24, 26.23], [3.99, 4.32, 26.33]], "relaxed_positions_A": [[2.72, 4.99, 6.93], [4.48, 2.71, 7.5], [3.01, 0.13, 7.38], [4.41, 7.66, 7.41], [4.64, 4.47, 7.21], [2.86, 1.93, 7.29], [4.55, 9.41, 7.01], [2.78, 6.93, 7.29], [0.03, 10.06, 8.6], [1.87, 7.6, 8.74], [5.57, 5.1, 8.7], [1.83, 2.55, 8.75], [2.0, 9.51, 8.74], [0.0, 7.06, 8.76], [1.73, 4.41, 8.62], [0.01, 2.03, 8.8], [2.77, 5.04, 10.28], [4.69, 2.62, 10.39], [2.84, 0.04, 10.35], [4.64, 7.6, 10.37], [4.78, 4.52, 10.34], [2.82, 2.01, 10.35], [4.58, 9.48, 10.28], [2.78, 7.12, 10.37], [0.0, 10.11, 11.93], [1.91, 7.68, 11.93], [0.04, 5.11, 11.93], [1.86, 2.54, 11.93], [2.0, 9.58, 11.93], [0.04, 7.07, 11.93], [1.76, 4.41, 11.93], [0.0, 2.08, 11.93], [2.8, 5.05, 13.53], [4.7, 2.63, 13.53], [2.83, 0.05, 13.53], [4.66, 7.6, 13.53], [4.79, 4.53, 13.53], [2.84, 2.01, 13.53], [4.55, 9.47, 13.53], [2.8, 7.13, 13.53], [0.0, 10.11, 15.14], [1.91, 7.68, 15.14], [0.04, 5.11, 15.14], [1.86, 2.54, 15.14], [2.0, 9.58, 15.14], [0.04, 7.07, 15.14], [1.76, 4.41, 15.14], [0.0, 2.08, 15.14], [2.8, 5.05, 16.74], [4.7, 2.63, 16.74], [2.83, 0.05, 16.74], [4.66, 7.6, 16.74], [4.79, 4.53, 16.74], [2.84, 2.01, 16.74], [4.55, 9.47, 16.74], [2.8, 7.13, 16.74], [0.0, 10.11, 18.34], [1.91, 7.68, 18.34], [0.04, 5.11, 18.34], [1.86, 2.54, 18.34], [2.0, 9.58, 18.34], [0.04, 7.07, 18.34], [1.76, 4.41, 18.34], [0.0, 2.08, 18.34], [2.78, 5.02, 20.0], [4.7, 2.63, 19.9], [2.85, 0.06, 19.94], [4.65, 7.61, 19.94], [4.78, 4.53, 19.91], [2.83, 2.02, 19.93], [4.56, 9.49, 19.99], [2.79, 7.1, 19.92], [5.53, 10.04, 21.69], [1.89, 7.62, 21.51], [0.01, 5.1, 21.51], [1.84, 2.56, 21.52], [1.94, 9.54, 21.5], [0.0, 7.08, 21.55], [1.75, 4.43, 21.67], [0.01, 2.04, 21.44], [2.72, 4.93, 23.44], [4.66, 2.52, 23.01], [2.92, 20.26, 23.11], [4.6, 7.54, 23.18], [4.68, 4.41, 22.97], [2.8, 1.95, 23.06], [4.4, 9.42, 23.33], [2.77, 7.02, 23.1], [5.19, 10.06, 25.09], [1.8, 7.69, 24.55], [5.48, 4.89, 24.55], [1.83, 2.36, 24.73], [1.57, 9.59, 24.53], [0.12, 6.83, 24.63], [1.49, 4.19, 25.02], [-0.03, 1.84, 24.51], [2.72, 15.1, 6.93], [4.48, 12.82, 7.5], [3.01, 10.24, 7.38], [4.41, 17.77, 7.41], [4.64, 14.58, 7.21], [2.86, 12.04, 7.29], [4.55, 19.52, 7.01], [2.78, 17.04, 7.29], [0.03, 20.17, 8.6], [1.87, 17.71, 8.74], [5.57, 15.21, 8.7], [1.83, 12.66, 8.75], [2.01, 19.63, 8.74], [0.0, 17.17, 8.76], [1.73, 14.52, 8.62], [0.01, 12.14, 8.8], [2.77, 15.15, 10.28], [4.69, 12.73, 10.39], [2.84, 10.15, 10.35], [4.64, 17.71, 10.37], [4.78, 14.63, 10.34], [2.82, 12.12, 10.35], [4.58, 19.59, 10.28], [2.78, 17.23, 10.37], [0.0, 20.22, 11.93], [1.91, 17.79, 11.93], [0.04, 15.22, 11.93], [1.86, 12.66, 11.93], [2.0, 19.69, 11.93], [0.04, 17.18, 11.93], [1.76, 14.53, 11.93], [0.0, 12.19, 11.93], [2.8, 15.17, 13.53], [4.7, 12.74, 13.53], [2.83, 10.16, 13.53], [4.66, 17.71, 13.53], [4.79, 14.64, 13.53], [2.84, 12.12, 13.53], [4.55, 19.58, 13.53], [2.8, 17.25, 13.53], [0.0, 20.22, 15.14], [1.91, 17.79, 15.14], [0.04, 15.22, 15.14], [1.86, 12.66, 15.14], [2.0, 19.69, 15.14], [0.04, 17.18, 15.14], [1.76, 14.53, 15.14], [0.0, 12.19, 15.14], [2.8, 15.17, 16.74], [4.7, 12.74, 16.74], [2.83, 10.16, 16.74], [4.66, 17.71, 16.74], [4.79, 14.64, 16.74], [2.84, 12.12, 16.74], [4.55, 19.58, 16.74], [2.8, 17.25, 16.74], [0.0, 20.22, 18.34], [1.91, 17.79, 18.34], [0.04, 15.22, 18.34], [1.86, 12.66, 18.34], [2.0, 19.69, 18.34], [0.04, 17.18, 18.34], [1.76, 14.53, 18.34], [0.0, 12.19, 18.34], [2.77, 15.13, 20.0], [4.68, 12.71, 19.92], [2.82, 10.16, 19.94], [4.65, 17.71, 19.9], [4.76, 14.62, 19.9], [2.81, 12.13, 19.93], [4.57, 19.58, 19.95], [2.81, 17.21, 19.9], [0.05, 20.21, 21.54], [1.92, 17.75, 21.48], [5.56, 15.21, 21.49], [1.8, 12.67, 21.49], [2.04, 19.65, 21.55], [0.05, 17.17, 21.48], [1.69, 14.54, 21.64], [5.56, 12.14, 21.5], [2.6, 15.1, 23.4], [4.64, 12.72, 23.06], [2.7, 10.14, 23.1], [4.67, 17.76, 23.01], [4.58, 14.65, 23.02], [2.79, 12.11, 23.03], [4.65, 19.59, 23.18], [2.85, 17.18, 23.02], [0.13, 20.08, 24.88], [2.04, 17.66, 24.63], [5.38, 15.46, 24.51], [1.75, 12.58, 24.51], [2.23, 19.54, 24.81], [0.16, 17.3, 24.58], [1.13, 14.32, 24.91], [-0.03, 12.02, 24.58], [1.73, 7.98, 42.82], [0.65, 5.96, 43.38], [4.92, 5.96, 41.42], [3.57, 7.98, 41.37], [2.12, 7.98, 39.44], [0.75, 5.96, 39.47], [4.93, 5.96, 37.55], [3.57, 7.98, 37.55], [2.13, 7.98, 35.65], [0.77, 5.96, 35.65], [4.93, 5.96, 33.75], [3.57, 7.98, 33.75], [2.13, 7.98, 31.84], [0.77, 5.96, 31.84], [4.9, 5.78, 29.96], [3.69, 7.96, 30.07], [2.12, 8.01, 28.38], [0.91, 6.05, 28.18], [5.12, 6.62, 26.44], [3.33, 8.0, 26.39], [1.73, 12.03, 42.82], [0.65, 10.0, 43.38], [4.92, 10.0, 41.42], [3.57, 12.02, 41.37], [2.12, 12.03, 39.44], [0.75, 10.0, 39.47], [4.93, 10.0, 37.55], [3.57, 12.02, 37.55], [2.13, 12.02, 35.65], [0.77, 10.0, 35.65], [4.93, 10.0, 33.75], [3.57, 12.02, 33.75], [2.13, 12.02, 31.84], [0.77, 10.0, 31.84], [4.91, 9.99, 29.98], [3.59, 12.01, 30.01], [2.0, 12.06, 28.31], [0.73, 10.02, 27.99], [2.33, 10.02, 26.17], [3.23, 12.12, 26.34], [1.73, 16.07, 42.82], [0.65, 14.05, 43.38], [4.92, 14.04, 41.42], [3.57, 16.07, 41.37], [2.12, 16.07, 39.44], [0.75, 14.05, 39.47], [4.93, 14.05, 37.55], [3.57, 16.07, 37.55], [2.13, 16.07, 35.65], [0.77, 14.05, 35.65], [4.93, 14.05, 33.75], [3.57, 16.07, 33.75], [2.13, 16.07, 31.84], [0.77, 14.05, 31.84], [4.85, 14.06, 30.02], [3.52, 16.07, 29.92], [2.05, 15.94, 28.04], [0.62, 13.98, 28.11], [5.38, 13.27, 25.99], [3.34, 15.95, 26.04], [1.73, 20.11, 42.82], [0.65, 18.09, 43.38], [4.92, 18.09, 41.42], [3.57, 20.11, 41.37], [2.12, 20.11, 39.44], [0.75, 18.09, 39.47], [4.93, 18.09, 37.55], [3.57, 20.11, 37.55], [2.13, 20.11, 35.65], [0.77, 18.09, 35.65], [4.93, 18.09, 33.75], [3.57, 20.11, 33.75], [2.13, 20.11, 31.84], [0.77, 18.09, 31.84], [4.89, 18.11, 29.94], [3.57, 20.14, 29.9], [2.06, 20.16, 28.06], [0.77, 18.03, 28.01], [4.8, 17.7, 26.26], [3.43, 19.82, 26.1], [1.72, 3.94, 42.82], [0.65, 1.91, 43.38], [4.92, 1.91, 41.42], [3.57, 3.93, 41.37], [2.12, 3.94, 39.44], [0.75, 1.91, 39.47], [4.93, 1.91, 37.55], [3.57, 3.93, 37.55], [2.13, 3.93, 35.65], [0.77, 1.91, 35.65], [4.93, 1.91, 33.75], [3.57, 3.93, 33.75], [2.13, 3.93, 31.84], [0.77, 1.91, 31.84], [4.92, 2.04, 29.88], [3.45, 3.91, 29.84], [1.81, 4.12, 26.91], [0.62, 1.9, 27.78], [4.37, 2.13, 26.03], [4.12, 4.49, 26.42]], "largest_force_eV_per_A": 0.074}, "notes_on_the_results": {"warnings": ["The joined cell has rearranged, moving an atom of Al in AlP by 2.6 Å, and another search could end elsewhere."]}, "run_times": ["structure search with the learned potential PET-MAD and D3 (292 atoms): 1,043 s on 16 vCPUs (AMD EPYC).", "r²SCAN+rVV10 potentials and edges of a bulk crystal in our DFT code, 2 runs (2 to 8 atoms): 4 to 12 s each on 16 vCPUs (AMD EPYC).", "HSE06 band edges of a bulk crystal in our DFT code, 2 runs (2 to 8 atoms): 4 to 8 s each on 16 vCPUs (AMD EPYC).", "r²SCAN+rVV10 relaxation of a slab in our DFT code, 4 runs (100 to 292 atoms): 63 to 3,623 s each on 16 vCPUs (Intel Xeon).", "r²SCAN+rVV10 single point of a slab in our DFT code, 3 runs (100 to 292 atoms): 58 to 401 s each on 16 vCPUs (AMD EPYC, Intel Xeon)."]}